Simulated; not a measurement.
{"series": "Adsorption of NHx on β-Si₃N₄(10-10) with 4.5 NH₂ and 4.5 NH per nm²", "what_changes": "the number of H", "about": "These values are gathered from the members' own records, and the series may have further members that aren't given here. A pair of members is compared in the methods that have both. The methods disagree on it if two put it in opposite orders, each by more than any stated margin, and it's otherwise too close to tell if one is within that margin. Signs are counted likewise. A percentage is null where the mean size is within the margin. Agreement between methods doesn't show that they're right.", "quantities": [{"quantity": "adsorption energy, in eV", "methods_and_checks": ["Plane-wave PAW DFT, with one adsorbate in a periodic slab's cell. A learned potential proposed the poses, r²SCAN+rVV10 relaxed the best, and the other functionals took its lowest structure, which they relaxed again on metals and left as it was elsewhere, so another form may be lower in them. Each value is for the lowest structure found in which the adsorbate stays whole, counted from the clean slab and the free adsorbate, and is negative for binding. A member that reacted in every start, or in effect in its lowest structure, is missing. Reactions weren't searched for and no barrier was calculated, so a member with no remark on a lower product may be only metastable too. Members can also differ in their cell, as each one's coverage shows, and unlike surfaces in their slab's thickness and in how fully they're ended."], "members": [{"member": "N", "note": "0.8 per nm²; N bonded to the surface's Si at 1.73 Å, with 1 Si–N bond of the slab opened, reaching below the outermost atoms; the search also met a lower product of a reaction, at -2.50 eV in r²SCAN+rVV10; its class is unchecked against measurements", "r²SCAN+rVV10": -1.51, "rev-vdW-DF2": -1.94, "RPBE-D3": -1.72, "HSE06-D3": -1.52, "ωB97M-V": -1.43}, {"member": "NH2", "note": "0.8 per nm²; hydrogen-bonded; its class is unchecked against measurements", "r²SCAN+rVV10": -0.38, "rev-vdW-DF2": -0.39, "RPBE-D3": -0.38, "HSE06-D3": -0.41, "ωB97M-V": -0.37}, {"member": "NH3", "note": "0.8 per nm²; hydrogen-bonded; its class is unchecked against measurements", "r²SCAN+rVV10": -0.4, "rev-vdW-DF2": -0.38, "RPBE-D3": -0.39, "HSE06-D3": -0.43, "ωB97M-V": -0.38}], "agreement": {"margin": 0.05, "all methods": {"on_each_member's_sign": {"agree": 3, "disagree": 0}, "on_each_pair's_order": {"agree": 2, "disagree": 0, "too_close_to_tell": 1}}, "rev-vdW-DF2 against r²SCAN+rVV10": {"on_each_member's_sign": {"agree": 3, "disagree": 0}, "on_each_pair's_order": {"agree": 2, "disagree": 0, "too_close_to_tell": 1}, "mean_difference": -0.14, "mean_absolute_difference_as_percent_of_the_mean_size": 20.1, "mean_absolute_difference_in_changes_between_members_as_percent_of_their_mean_size": 39.8}, "RPBE-D3 against r²SCAN+rVV10": {"on_each_member's_sign": {"agree": 3, "disagree": 0}, "on_each_pair's_order": {"agree": 2, "disagree": 0, "too_close_to_tell": 1}, "mean_difference": -0.0667, "mean_absolute_difference_as_percent_of_the_mean_size": 9.6, "mean_absolute_difference_in_changes_between_members_as_percent_of_their_mean_size": 19.5}, "HSE06-D3 against r²SCAN+rVV10": {"on_each_member's_sign": {"agree": 3, "disagree": 0}, "on_each_pair's_order": {"agree": 2, "disagree": 0, "too_close_to_tell": 1}, "mean_difference": -0.0233, "mean_absolute_difference_as_percent_of_the_mean_size": 3.1, "mean_absolute_difference_in_changes_between_members_as_percent_of_their_mean_size": 1.8}, "ωB97M-V against r²SCAN+rVV10": {"on_each_member's_sign": {"agree": 3, "disagree": 0}, "on_each_pair's_order": {"agree": 2, "disagree": 0, "too_close_to_tell": 1}, "mean_difference": 0.0367, "mean_absolute_difference_as_percent_of_the_mean_size": 4.8, "mean_absolute_difference_in_changes_between_members_as_percent_of_their_mean_size": 6.2}}}]}